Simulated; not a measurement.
{"formula": "KAgCeF6", "space_group": "P-3", "property": "magnetic ground state among collinear orders", "method": {"name": "r²SCAN", "program": "dft", "known_error": "On compounds of Ce, Yb and the actinides in our tests, it told rightly whether a magnet has a net moment or is an antiferromagnet in 29 of 41, and gave moments to 30 of 43 that have no magnetic order. Its competing phases and elements may have used any of our builds. Put on one zero, their energies agreed within 0.13 meV per atom in nine of ten, but about one magnetic run in fifty ended in another state."}, "notes": ["r²SCAN puts Cu's and Ag's filled d levels too high, so such a compound's gap is typically 1 to 2 eV too narrow, and can close."], "values": {"magnetic_order": "none", "kind_of_order_is_decided_in_this_method": true, "net_moment_μB_per_formula_unit": 0.0}, "structure": {"cell": {"a": 6.379, "c": 7.599}, "sites": [["K", "2d", "1/3", "2/3", 0.112], ["Ag", "2c", 0, 0, 0.3011], ["Ce", "2d", "1/3", "2/3", 0.6172], ["F", "6g", 0.0835, 0.3982, 0.4038], ["F", "6g", 0.1121, 0.3922, 0.8168]], "relaxed_in": "r²SCAN", "starting_structure": "a guess, made by putting other elements into another crystal's structure, and relaxing or resizing it with learned potentials"}, "ground_state": {"method": "r²SCAN", "program": "dft", "energy_above_hull_meV_per_atom": 0}, "notes_on_the_results": {"notes": ["No lower state came from starting with parallel or opposed spins."]}}